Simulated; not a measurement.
{"formula": "FrGdS4", "space_group": "P4/nbm", "property": "magnetic ground state among collinear orders", "method": {"name": "r²SCAN+rVV10", "program": "dft", "known_error": "On compounds whose moments are Gd's in our tests, it told rightly whether a magnet has a net moment or is an antiferromagnet in 74 of 88, and gave a net moment to 14 of the 68 antiferromagnets."}, "notes": ["The moments are spins alone, and a site's is that within a sphere whose radius is about 0.4 of its atom's shortest bond.", "The values with spin–orbit coupling rest on a further run, with no atom moved and the spins started along c. All the others leave it out.", "Nearly all the compounds of Fr from which the hull is built are copies of like elements' compounds, so a missing competing phase is likelier than usual.", "The gap in r²SCAN+rVV10 is typically 20 to 30% too narrow, by our tests."], "caution": "Some of these results are doubtful; see the notes after them.", "values": {"magnetic_order": "antiferromagnetic", "kind_of_order_is_decided_in_this_method": true, "net_moment_μB_per_formula_unit": 0.0, "site_moments_μB": {"Gd": [6.99, -6.99]}, "with_spin_orbit": {"sizes_of_spin_moments_μB": {"Gd": 6.96}}, "without_it_on_the_same_k_points": {"sizes_of_spin_moments_μB": {"Gd": 6.99}}, "list_of_orders": [{"order": "spins opposed in all of the Gd–Gd pairs at 4.24 Å, none at 5.99 Å and all at 8.75 Å", "energy_meV_per_magnetic_atom": -3.8}, {"order": "the ground state's order (spins opposed in all of the Gd–Gd pairs at 4.24 Å, none at 5.99 Å and none at 8.75 Å)", "energy_meV_per_magnetic_atom": -3.8}, {"order": "spins opposed in half of the Gd–Gd pairs at 4.24 Å, all at 5.99 Å and all at 8.75 Å", "energy_meV_per_magnetic_atom": -2.5}, {"order": "spins opposed in half of the Gd–Gd pairs at 4.24 Å, all at 5.99 Å and none at 8.75 Å", "energy_meV_per_magnetic_atom": -2.5}, {"order": "parallel spins", "energy_meV_per_magnetic_atom": 0}]}, "structure": {"origin_choice": 2, "cell": {"a": 5.989, "c": 8.753}, "sites": [["Fr", "2a", 0.25, 0.25, 0], ["Gd", "2b", 0.25, 0.25, 0.5], ["S", "8m", 0.1258, 0.8742, 0.3142]], "relaxed_in": "r²SCAN+rVV10", "starting_structure": "a guess, made by putting other elements into another crystal's structure, with its cell estimated from like compounds, by learned potentials and a fit to DFT's volumes"}, "ground_state": {"method": "r²SCAN+rVV10", "program": "dft", "energy_above_hull_meV_per_atom": 8}, "notes_on_the_results": {"notes": ["By their coarse meshes of k-points, the list's energies can be several meV off.", "Spins are opposed in all of the Gd–Gd pairs at 4.24 Å and in none at 5.99 Å. The spins form alternating (100) layers, 3.0 Å apart.", "This is the lowest state found from eight collinear starts. The list's distances and energies, per Gd, are from rougher runs with fewer k-points, on the structure relaxed from parallel spins. With the full k-points, and relaxed only where that promised a gain, this state lies 3.8 meV per Gd below parallel spins. Relaxing this order promised next to no gain, so its structure is the one to which the parallel start relaxed. The list leaves out further states, from −2.3 up."]}}